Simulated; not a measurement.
{"reaction": "MoOCl4 + SiH2I2 → MoOCl3I + SiH2ClI", "what": "Exchange of ligands in the gas: Cl on Mo changes places with I on the Si of SiH2I2.", "about": "One reaction of two uncharged molecules in the gas. The first is a precursor for atomic layer or chemical vapour deposition, a fragment of one or the product of its earlier exchanges, and the other a co-reactant, etchant, by-product or radical that it may meet. Such reactions run where doses overlap, and are only analogues of those on a surface. The reaction was listed by rule, so the same pair may react faster in another way, and its molecules may never have been made. Each is taken as a monomer, though some, such as BH3 and many of Al's, dimerise. Formulas show which atoms are joined, and no multiple bonds.", "method": {"program": "PySCF 2.15.1, in Gaussian basis sets with density fitting. Elements beyond Kr have scalar-relativistic core potentials, and lighter ones no relativity.", "search": "The learned potential OrbMol-v2 searched each molecule's shapes, conformers and spins. It sought the path from random guesses with the bonds half made, and by drawing the free molecules together, and followed each saddle down on both sides. Isomers of one complex are taken to interconvert freely.", "structures": "The lowest few forms of each molecule and the lowest path's saddles were relaxed in ωB97X-D3(BJ), in def2-TZVP with def2-SVP on C and H. So were that path's intermediates, and the reactants' complex and the deepest one where the potential binds them by over 34 kJ/mol, in one whole spin. That functional also gave the harmonic vibrations (by finite differences), the dipoles, the Mayer bond orders and the Hirshfeld charges, whose free atoms are spherical, spin-restricted Hartree–Fock ones.", "energies": "Single points on those structures in def2-TZVPD, with no counterpoise correction. ωB97M-V is the main method, and each molecule has the spin that is lowest in it. Open shells are unrestricted, and so is a singlet saddle, pair's complex or molecule with a partly filled d shell, where ωB97X-D3(BJ) finds that lower. Those states were tested for stability only in that functional, from which the others start. The d⁰ molecules of Cr, Ru and Os were tested too, unless a doubt says otherwise, but are taken as open shells only where all four functionals prefer that by 8 kJ/mol or more, since exact exchange favours it. Other singlet molecules are restricted and untested. r²SCAN has no exact exchange, and usually puts barriers too low. Spin–orbit coupling is left out, but for the levels of free O, OH and halogen atoms, which are from separate first-order PBE0 runs in our DFT code.", "CCSD(T)": "On restricted Hartree–Fock orbitals with a frozen core, in def2-TZVPP, plus MP2's change on going to def2-QZVPP. It isn't extrapolated to a complete basis. Transition metals' outer s and p shells, and the d shells of Ga to Br and In to I, are correlated in these valence bases with no counterpoise correction, which overbinds their saddles and complexes (by up to 26 kJ/mol, or 39%, in a few tests in MP2).", "thermal_terms": "Ideal gases at 1 bar, of rigid rotors with unscaled harmonic vibrations, each in one conformer. The entropy of modes under about 100 cm⁻¹ is damped by Grimme's formula. All the methods share these terms.", "rates": "Transition-state theory from the free reactants over each saddle, with Eckart's tunnelling. That is in series with their meeting, as hard spheres 5 Å across, and with the products' parting, by detailed balance with such a meeting (or for a single product, with its falling apart at kT/h). They're forward rates, in the limit of high pressure, with any complex in a steady state. An error of 10 kJ/mol changes one eightfold at 300 °C. The shared entropies' error can be tenfold too, and isn't in the spread."}, "known_errors": ["Against measurements on small molecules, ωB97M-V missed three of our five marks. Its reaction enthalpies are off by 7 kJ/mol on average (8%) in 27 cases with no transition metal, which passed, and by 20 (24%) in 14 with one, which missed. Its 16 rates of abstraction are off threefold on average, which passed. Its 12 other rates are off twentyfold, and their changes between like cases by 106%, which missed. The worst are its only two of transition metals: Ti(NMe2)4 with NH3 is ten million times too slow, for no known reason, and Fe(CO)4 with H2, which changes spin, 20,000 times too fast. Its 20 activation energies are off by 7 kJ/mol (42%), which missed. In that order CCSD(T), which lacks that Ti case, is off by 6%, 16%, elevenfold, eightfold and 21%. Four more cases have no calculated rate. Nearly all the rates are of silanes and germanes, and none is of Mo, W, Ru, Rh or Ir, nor of an exchange between centres, a silylation, an addition to an oxo or a transfer of O.", "In 47 random cases with a rate, most of them small, a separate search from other random starts gave one over ten times higher in 1 (2%), by 300,000 times, and over ten times lower in 2.", "DFT refines only the potential's lowest saddle for a stage, unless that fails. "], "molecules": {"MoOCl4": {"spin": "singlet", "reacting_bonds": ["Mo–Cl 2.27 Å, order 1.09"], "charges_e": ["Mo +0.82"], "dipole_D": 0.01, "symmetry_number": 4}, "SiH2I2": {"spin": "singlet", "reacting_bonds": ["Si–I 2.41 Å, order 1.18"], "charges_e": ["Si +0.24"], "dipole_D": 0.84, "symmetry_number": 2}, "MoOCl3I": {"spin": "singlet", "reacting_bonds": ["Mo–I 2.63 Å, order 1.18"], "charges_e": ["Mo +0.76"], "dipole_D": 0.33, "symmetry_number": 1}, "SiH2ClI": {"spin": "singlet", "reacting_bonds": ["Si–Cl 2.04 Å, order 1.18"], "charges_e": ["Si +0.30"], "dipole_D": 1.06, "symmetry_number": 1}}, "reaction_enthalpy_at_298_K_kJ_mol": {"ωB97M-V": -13.8, "PW6B95-D3(BJ)": -17.0, "PBE0-D3(BJ)": -13.6, "r²SCAN-D4": -11.6, "CCSD(T)": -19.0, "range": "7.4 kJ/mol, 49% of their mean size", "signs": "agree"}, "of_which_zero_point_kJ_mol": 0.2, "reaction_entropy_at_298_K_J_mol_K": 19.3, "ωB97M-V_reaction_free_energy_at_1_bar_kJ_mol": {"100 °C": -20.9, "200 °C": -22.8, "300 °C": -24.6, "400 °C": -26.4}, "paths": [{"whole_spin": "singlet", "tries": 192, "path": "The lowest found. A lower one may exist.", "stages": [{"saddle_between": "the reactants' complex and the products' complex, by descents in DFT", "imaginary_mode_cm-1": "119i", "enthalpy_over_the_free_reactants_at_298_K_kJ_mol": {"ωB97M-V": 69.5, "PW6B95-D3(BJ)": 55.2, "PBE0-D3(BJ)": 60.9, "r²SCAN-D4": 75.5, "CCSD(T)": 63.1, "range": "20.3 kJ/mol, 31% of their mean size", "signs": "agree"}, "of_which_zero_point_kJ_mol": 2.9, "entropy_at_298_K_J_mol_K": -181.5, "parting": ["Mo–Cl 2.72 Å, order 0.46", "Si–I 2.67 Å, order 0.67"], "forming": ["Mo–I 2.78 Å, order 0.80", "Si–Cl 2.27 Å, order 0.75"], "charge_on_the_first_reactants_atoms_e": -0.01, "structure_Å": "Mo 0.00 0.00 0.00; Cl -0.74 -1.55 -1.44; Cl 2.45 -1.00 -0.62; Cl 0.58 1.51 -1.59; Cl 0.23 -1.43 1.75; O -1.32 0.78 0.55; I 5.21 1.21 2.42; Si 3.80 -0.38 1.10; H 4.91 -0.79 0.22; H 3.33 -1.37 2.08; I 1.87 1.43 1.47"}]}], "rates": {"°C": [100, 200, 300, 400], "log10_rate_constant_cm3_per_molecule_and_s": {"ωB97M-V": [-25.7, -23.5, -22.1, -21.0], "PW6B95-D3(BJ)": [-23.7, -21.9, -20.8, -19.9], "PBE0-D3(BJ)": [-24.5, -22.6, -21.3, -20.4], "r²SCAN-D4": [-26.5, -24.2, -22.6, -21.5], "CCSD(T)": [-24.8, -22.8, -21.5, -20.5], "range": [2.8, 2.3, 1.8, 1.6]}, "ωB97M-V_log10_chance_per_collision": [-16.0, -13.9, -12.5, -11.5], "ωB97M-V_limited_at_300_°C_by": "a saddle", "ωB97M-V_tunnelling_factor_at_the_highest_saddle": [1.0, 1.0, 1.0, 1.0]}, "run_times": ["search over shapes, conformers and spins, with the learned potential OrbMol-v2, 4 runs (5 to 6 atoms): 13 to 31 s each on 4 vCPUs (AMD EPYC).", "ωB97X-D3(BJ) relaxations and vibrations, and single points in four functionals, in PySCF, 2 runs (6 atoms): 326 to 563 s each on 8 vCPUs (AMD EPYC).", "ωB97X-D3(BJ) relaxations and vibrations, and single points in four functionals, in PySCF, 2 runs (5 atoms): 95 to 118 s each on 4 vCPUs (AMD EPYC).", "search for a reaction's path, with the learned potential OrbMol-v2, 2 runs (11 atoms): 322 to 553 s each on 16 vCPUs (AMD EPYC).", "ωB97X-D3(BJ) saddle search and vibrations, and single points in four functionals, in PySCF (11 atoms): 4,862 s on 16 vCPUs (AMD EPYC).", "CCSD(T) in a triple-zeta basis, and MP2 in that and a quadruple-zeta one, in PySCF (11 atoms): 11,933 s on 32 vCPUs (AMD EPYC).", "CCSD(T) in a triple-zeta basis, and MP2 in that and a quadruple-zeta one, in PySCF, 2 runs (5 to 6 atoms): 122 to 504 s each on 8 vCPUs (AMD EPYC).", "CCSD(T) in a triple-zeta basis, and MP2 in that and a quadruple-zeta one, in PySCF (6 atoms): 935 s on 16 vCPUs (AMD EPYC).", "CCSD(T) in a triple-zeta basis, and MP2 in that and a quadruple-zeta one, in PySCF (5 atoms): 82 s on 4 vCPUs (AMD EPYC)."]}